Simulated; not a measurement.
{"subject": "Segregation of Nb to the (10-12)[1-210] symmetric tilt boundary of Ru (hcp)", "series": ["Guests at the (10-12)[1-210] symmetric tilt boundary of Ru (hcp), in which the guest changes", "Nb at the grain boundaries of Ru (hcp), in which the boundary changes", "Nb at the (10-12)[1-210] symmetric tilt boundary of hcp metals, in which the host changes"], "method": "Plane-wave PAW r²SCAN, at a cutoff of 450 eV, with no spin–orbit coupling, zero-point energy or entropy. The periodic cell has 128 sites and one guest for every 0.69 nm² of the boundary, 8.3 Å from its images. Its size is fixed, and its second boundary, whose atoms are held, is 12.7 Å away. The learned potential PET-MAD proposed forms at the boundary from 21 starts. r²SCAN relaxed 6 of those forms, mostly the likeliest to be lowest. The perfect crystal, in a cell of 96 sites, was searched likewise. The starts had the guest both on sites and in holes, and an atom that it replaces goes to the perfect crystal. A guest beside a vacancy wasn't tried, and a large one may lie lower there. Relaxations ran to 0.015 eV/Å, looser than the program's default, on 6 k-points with a Gaussian smearing of 0.25 eV. Each energy is a single point on 36 k-points, at a smearing of 0.15 eV, with a search for lower electronic states, extrapolated to no smearing. In those the program solves a few k-points and interpolates to the rest, which isn't its default, and the search's trials take a coarser mesh. The other cells' meshes are about as dense. The other methods are such single points on r²SCAN's lowest structures, scaled to their own volume of Ru: PBEsol (360 eV, lengths × 0.9954) and RPBE (360 eV, lengths × 1.0116). Neighbours are an element's atoms up to 1.25 times as far as its nearest. A segregation energy is a form's energy less that of the guest's lowest form in the perfect crystal, so a negative one means that the boundary binds it. Whether the guest would dissolve or precipitate isn't tested.", "known_errors": "In our tests on 14 cases in metals, twice the area moved the lowest segregation energy by 0.04 eV on average (6% of the mean size, and at most 0.20 eV), and the change in the work of separation by 0.05 eV on average (5% of the mean size, and at most 0.39 eV). Harder searches on other potentials found a form over 0.05 eV lower, in the bulk or at the boundary, in none of 40 random cases, and on the faces in 1 of 40.", "lab_check": "This sort missed its lab check, of segregation energies in metals. Differences between guests' enthalpies in one metal were off by 0.43 eV, or 139% of their measured size. The median of three of our higher-energy boundaries stood for a polycrystal. Ours is the lowest site's energy at 0 K, while a measurement is made hot, and averages over many sites.", "clean_boundary": {"method": "r²SCAN", "crystal": "hcp", "disorientation_deg": 84.59, "energy_J_m2": 0.97, "excess_volume_A": 0.09, "work_of_separation_J_m2": 5.69, "roomiest_hole_radius_A": 1.89, "roomiest_hole_radius_in_the_bulk_A": 1.89, "repeat_in_coincidence_cells": 1, "found_by": "A search of 2,447 trials on interatomic potentials, ranked by the learned PET-MAD, varied the grains' slide, the boundary's number of atoms and its repeat, at the crystal's composition. r²SCAN relaxed the lowest candidates, and this is the lowest of those that ended soundly, or the simplest that ties with it."}, "in_the_perfect_crystal": [{"form": "in place of Ru", "r²SCAN": {"site_without_the_guest": {"neighbours": "12 Ru at a mean 2.67 Å", "Voronoi_volume_A3": 13.5}, "guest_to_neighbours_A": {"Ru": [2.67, 2.67, 2.67, 2.67, 2.68, 2.68, 2.74, 2.74, 2.74, 2.74, 2.74, 2.74]}, "guest_Voronoi_volume_A3": 14.0, "largest_move_of_the_host_A": 0.04, "guest_Bader_charge_e": 1.32}}], "at_the_boundary": [{"form": "in place of Ru, on the plane (the roomiest site)", "such_places_per_nm2": 5.84, "r²SCAN": {"site_without_the_guest": {"neighbours": "13 Ru at a mean 2.79 Å", "Voronoi_volume_A3": 14.8}, "guest_to_neighbours_A": {"Ru": [2.6, 2.7, 2.7, 2.75, 2.75, 2.75, 2.75, 2.93, 2.93, 2.93, 2.93, 2.95, 2.96]}, "guest_Voronoi_volume_A3": 15.2, "largest_move_of_the_host_A": 0.07, "guest_Bader_charge_e": 1.32, "segregation_energy_eV": -0.59}}, {"form": "in place of Ru, 1.3 Å from the plane", "such_places_per_nm2": 11.68, "r²SCAN": {"site_without_the_guest": {"neighbours": "12 Ru at a mean 2.68 Å", "Voronoi_volume_A3": 13.6}, "guest_to_neighbours_A": {"Ru": [2.64, 2.64, 2.68, 2.7, 2.7, 2.7, 2.71, 2.74, 2.74, 2.76, 2.76, 2.9]}, "guest_Voronoi_volume_A3": 14.2, "largest_move_of_the_host_A": 0.1, "guest_Bader_charge_e": 1.3, "segregation_energy_eV": -0.25}}, {"form": "in place of Ru, 3.4 Å from the plane", "such_places_per_nm2": 11.68, "r²SCAN": {"site_without_the_guest": {"neighbours": "12 Ru at a mean 2.68 Å", "Voronoi_volume_A3": 13.6}, "guest_to_neighbours_A": {"Ru": [2.66, 2.68, 2.69, 2.7, 2.7, 2.7, 2.73, 2.73, 2.74, 2.74, 2.76, 2.77]}, "guest_Voronoi_volume_A3": 14.2, "largest_move_of_the_host_A": 0.07, "guest_Bader_charge_e": 1.32, "segregation_energy_eV": -0.16}}, {"form": "in place of Ru, 2.9 Å from the plane", "such_places_per_nm2": 11.68, "r²SCAN": {"site_without_the_guest": {"neighbours": "12 Ru at a mean 2.68 Å", "Voronoi_volume_A3": 13.6}, "guest_to_neighbours_A": {"Ru": [2.62, 2.62, 2.66, 2.67, 2.68, 2.68, 2.68, 2.74, 2.74, 2.78, 2.78, 2.96]}, "guest_Voronoi_volume_A3": 14.1, "largest_move_of_the_host_A": 0.05, "guest_Bader_charge_e": 1.3, "segregation_energy_eV": -0.14}}, {"form": "in place of Ru, 1.9 Å from the plane", "such_places_per_nm2": 11.68, "r²SCAN": {"site_without_the_guest": {"neighbours": "12 Ru at a mean 2.69 Å", "Voronoi_volume_A3": 13.6}, "guest_to_neighbours_A": {"Ru": [2.56, 2.56, 2.61, 2.61, 2.64, 2.74, 2.74, 2.75, 2.75, 2.9, 2.92, 2.92]}, "guest_Voronoi_volume_A3": 14.1, "largest_move_of_the_host_A": 0.06, "guest_Bader_charge_e": 1.29, "segregation_energy_eV": -0.12}}, {"form": "in place of Ru, on the plane (the tightest site)", "such_places_per_nm2": 5.84, "r²SCAN": {"site_without_the_guest": {"neighbours": "11 Ru at a mean 2.61 Å", "Voronoi_volume_A3": 12.9}, "guest_to_neighbours_A": {"Ru": [2.55, 2.55, 2.55, 2.56, 2.63, 2.67, 2.68, 2.68, 2.68, 2.78, 2.78]}, "guest_Voronoi_volume_A3": 13.5, "largest_move_of_the_host_A": 0.08, "guest_Bader_charge_e": 1.27, "segregation_energy_eV": 0.06}}], "lowest_form": {"segregation_energy_eV": {"r²SCAN": -0.59, "PBEsol": -0.62, "RPBE": -0.53}, "agreement": "The methods agree on the sign. In r²SCAN, PBEsol and RPBE the boundary binds the guest. They span 0.09 eV, or 15% of the largest."}, "cohesion": {"method": "The cell is parted at the weakest cut that was found for the clean boundary (others may be as weak) by 13 Å of vacuum, with a dipole correction, and relaxed. The change in the work of separation is the guest's energy on the faces less that in its lowest form at the boundary (Rice and Wang's measure), so a positive one strengthens it and a negative one embrittles it. This is ideal brittle parting, with no plasticity, and it matters only as far as the guest gathers there. r²SCAN relaxed 5 of the potential's forms on the faces.", "lab_check": "This sort passed its lab check, of the sign of a guest's effect on cohesion in metals. Most of those measurements are loose, and the size of the change is unchecked.", "with_the_guest_in_its_lowest_form_on_or_just_under_either_face": {"form": "in place of Ru, 1.2 Å beneath the outermost plane of a face, though open to the vacuum", "r²SCAN": {"site_without_the_guest": {"neighbours": "10 Ru at a mean 2.66 Å", "Voronoi_volume_A3": 17.3}, "guest_to_neighbours_A": {"Ru": [2.61, 2.62, 2.65, 2.74, 2.74, 2.76, 2.77, 2.8, 2.81, 2.82]}, "largest_move_of_the_host_A": 0.08, "guest_Bader_charge_e": 1.27, "change_in_work_function_eV": -0.05, "segregation_energy_eV": -0.53}, "change_in_work_of_separation_eV_per_guest": {"r²SCAN": 0.06, "PBEsol": 0.07, "RPBE": 0.09}, "at_this_coverage": {"r²SCAN": {"J_m2": 0.01, "percent_of_the_clean_work": 0.2}}, "agreement": "The methods agree on the sign. In r²SCAN, PBEsol and RPBE it raises the work of separation of the boundary. They span 0.03 eV, or 33% of the largest."}, "with_the_guest_left_where_that_cut_finds_it": "the same form"}, "structure": {"about": "The lowest form at the boundary, relaxed in r²SCAN, in Å, from the guest outwards. The boundary is normal to z.", "cell": [[5.408, 6.333, 0.0], [-5.408, 6.333, 0.0], [0.0, 0.0, 25.388]], "atoms": "Nb 0.00 0.00 0.00; Ru 0.00 -2.60 0.00; Ru 2.70 0.01 0.00; Ru -2.70 0.01 0.00; Ru 1.37 1.96 1.35; Ru 1.37 1.96 -1.36; Ru -1.37 1.96 1.35; Ru -1.37 1.96 -1.35; Ru 1.35 -1.70 -1.96; Ru 1.36 -1.70 1.96; Ru -1.36 -1.70 1.96; Ru -1.36 -1.70 -1.96; Ru 0.00 0.30 -2.94; Ru 0.00 0.30 2.94; Ru 2.69 -2.57 0.00; Ru -2.69 -2.57 0.00; Ru 0.00 3.76 0.00; Ru 2.69 0.30 -2.92; Ru 2.69 0.31 2.93; Ru -2.70 0.30 -2.92; Ru -2.70 0.31 2.93; Ru 0.00 2.88 3.44; Ru 0.00 2.88 -3.44; Ru 1.36 -4.43 -1.31; Ru -1.36 -4.43 -1.31; Ru 1.36 -4.44 1.31; Ru -1.36 -4.44 1.31; Ru 0.00 -3.45 3.45; Ru 0.00 -3.45 -3.45; Ru 1.35 -1.45 -4.54; Ru 1.34 -1.45 4.54; Ru -1.35 -1.45 -4.54; Ru -1.35 -1.45 4.54; Ru 1.35 4.65 -1.95; Ru 1.35 4.65 1.95; Ru -1.36 4.65 -1.95; Ru -1.36 4.65 1.95; Ru 2.70 2.88 3.46; Ru 2.70 2.88 -3.46; Ru -2.71 2.88 3.46; Ru -2.71 2.88 -3.46; Ru 1.35 1.14 -5.04; Ru 1.35 1.14 5.04; Ru -1.36 1.14 -5.04; Ru -1.36 1.14 5.04; Ru 4.05 -1.46 -4.53; Ru 4.05 -1.46 4.53; Ru -4.06 -1.46 -4.53; Ru -4.06 -1.46 4.53; Ru 0.00 -6.32 0.00; Ru 4.05 1.13 -5.03; Ru 4.05 1.14 5.03; Ru -4.06 1.13 -5.03; Ru -4.06 1.14 5.03; Ru -0.01 -0.58 -6.62; Ru -0.01 -0.58 6.63; Ru 0.00 -6.03 -2.92; Ru 0.00 -6.03 2.92; Ru 0.00 3.15 -6.08; Ru 0.00 3.15 6.08; Ru 0.00 -3.18 -6.08; Ru 0.00 -3.18 6.08; Ru 2.70 -0.58 6.62; Ru 2.70 -0.59 -6.62; Ru -2.71 -0.58 6.62; Ru -2.71 -0.58 -6.62; Ru 2.70 3.15 -6.08; Ru 2.70 3.15 6.08; Ru -2.71 3.15 -6.08; Ru -2.71 3.15 6.08; Ru 1.35 1.43 -7.68; Ru 1.35 1.43 7.68; Ru -1.36 1.43 -7.68; Ru -1.36 1.43 7.68; Ru 1.35 -2.31 -8.16; Ru 1.35 -2.31 8.16; Ru -1.36 -2.31 -8.16; Ru -1.36 -2.31 8.16; Ru 0.00 5.74 -6.62; Ru 0.00 5.74 6.62; Ru 4.05 1.43 -7.67; Ru 4.05 1.43 7.67; Ru -4.06 1.43 -7.67; Ru -4.06 1.43 7.67; Ru 1.35 4.02 -8.17; Ru 1.35 4.02 8.17; Ru -1.36 4.02 -8.17; Ru -1.36 4.02 8.17; Ru -0.01 -0.32 -9.25; Ru 0.00 -0.32 9.25; Ru 2.70 -0.32 -9.25; Ru 2.70 -0.32 9.25; Ru -2.71 -0.32 -9.25; Ru -2.71 -0.32 9.25; Ru -0.01 2.26 9.78; Ru -0.01 2.26 -9.78; Ru 2.70 2.26 9.78; Ru 2.70 2.26 -9.78; Ru -2.71 2.26 9.78; Ru -2.71 2.26 -9.78; Ru -0.01 -4.08 9.77; Ru -0.01 -4.08 -9.78; Ru 1.35 -2.08 -10.74; Ru 1.35 -2.08 10.74; Ru -1.36 -2.08 -10.74; Ru -1.36 -2.08 10.74; Ru -0.01 6.01 -9.25; Ru -0.01 6.01 9.25; Ru 1.35 0.65 -11.38; Ru 1.35 0.65 11.39; Ru -1.36 0.65 -11.38; Ru -1.36 0.65 11.39; Ru 1.35 4.25 -10.74; Ru 1.35 4.25 10.74; Ru -1.36 4.25 -10.74; Ru -1.36 4.25 10.74; Ru 4.05 0.65 -11.38; Ru 4.05 0.65 11.39; Ru -4.06 0.65 -11.38; Ru -4.06 0.65 11.39; Ru -0.01 -1.20 -12.69; Ru -0.01 2.54 -12.69; Ru 2.70 -1.20 -12.69; Ru -2.71 -1.20 -12.69; Ru 2.70 2.54 -12.69; Ru -2.71 2.54 -12.69; Ru -0.01 -3.79 -12.69; Ru -0.01 5.13 -12.69"}, "run_times": ["relaxations with the learned potential PET-MAD, which propose the guest's sites, 3 runs (96 to 128 atoms): 97 to 245 s each on 16 vCPUs (AMD EPYC).", "r²SCAN relaxation, 13 runs (96 to 128 atoms): 79 to 1,136 s each on 8 vCPUs (AMD EPYC, Intel Xeon).", "r²SCAN single point, with a search for lower electronic states, in the DFT code, 2 runs (96 atoms): 659 to 1,856 s each on 8 vCPUs (AMD EPYC, Intel Xeon).", "PBEsol stresses of the perfect crystal, for its lattice, in the DFT code (2 atoms): 13 s on 16 vCPUs (AMD EPYC).", "PBEsol single point, with a search for lower electronic states, in the DFT code, 2 runs (96 atoms): 295 to 976 s each on 8 vCPUs (AMD EPYC, Intel Xeon).", "RPBE stresses of the perfect crystal, for its lattice, in the DFT code (2 atoms): 13 s on 16 vCPUs (AMD EPYC).", "RPBE single point, with a search for lower electronic states, in the DFT code, 2 runs (96 atoms): 255 to 671 s each on 8 vCPUs (AMD EPYC, Intel Xeon).", "r²SCAN single point, with a search for lower electronic states, in the DFT code, 7 runs (128 atoms): 493 to 2,317 s each on 16 vCPUs (AMD EPYC, Intel Xeon).", "PBEsol single point, with a search for lower electronic states, in the DFT code (128 atoms): 370 s on 16 vCPUs (AMD EPYC).", "PBEsol single point, with a search for lower electronic states, in the DFT code, 2 runs (128 atoms): 20 to 27 s each on one H200.", "RPBE single point, with a search for lower electronic states, in the DFT code (128 atoms): 349 s on 16 vCPUs (AMD EPYC).", "RPBE single point, with a search for lower electronic states, in the DFT code, 2 runs (128 atoms): 20 to 31 s each on one H200.", "r²SCAN relaxation, 4 runs (128 to 129 atoms): 296 to 1,135 s each on 16 vCPUs (AMD EPYC, Intel Xeon).", "r²SCAN relaxation, 2 runs (128 atoms): 13 to 16 s each on one H100.", "r²SCAN single point, with a search for lower electronic states, in the DFT code (128 atoms): 62 s on one H200.", "r²SCAN single point, with a search for lower electronic states, in the DFT code, 2 runs (128 atoms): 69 to 72 s each on one H100.", "PBEsol single point, with a search for lower electronic states, in the DFT code (128 atoms): 34 s on one H100.", "RPBE single point, with a search for lower electronic states, in the DFT code (128 atoms): 33 s on one H100."]}